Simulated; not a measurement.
{"series": "Wet etching by HF with H₃PO₄, with 3 further water molecules: SiF₃ bound to another Si through O", "what_changes": "the group that leaves", "about": "These values are gathered from the members' own records, and the series may have further members that aren't given here. A pair of members is compared in the methods that have both. The methods disagree on it if two put it in opposite orders, each by more than any stated margin, and it's otherwise too close to tell if one is within that margin. Signs are counted likewise. A percentage is null where the mean size is within the margin. Agreement between methods doesn't show that they're right.", "quantities": [{"quantity": "the free-energy barrier at 25 °C, in kJ/mol, as the largest rise from the separate reactants, their complex or an intermediate", "methods_and_checks": ["Each cluster is a free molecule, whose name gives the bond that breaks after a dash, or as atoms 1 and 2 of its SMILES, and one step's rate isn't a film's etch rate. The functionals' values are def2-TZVPD single points by PySCF 2.15.1, in SMD water unless another continuum is named, on B3LYP-D4's structures, which a learned potential proposed, and with B3LYP-D4's vibrations. Any CCSD(T) is Psi4 1.11's DLPNO, with MP2's correction to the basis limit and ωB97M-V's solvation. The separate reactants are the cluster alone, and the etchant with its waters, each at 1 mol/L but for water, which is pure. Every method's barrier is along the path whose top is the lowest found by ωB97M-V, though it may start from a minimum beside that path, and every method's highest free energy is on that same path, which needn't be the lowest by the other methods. These calculations missed their check against measurements. ωB97M-V's barriers are 13 kJ/mol (17%) off on average for molecules in water, and order 49 of 53 clearly different pairs rightly, but its differences are about as far off as the measured ones are large. Against films' etch rates it's 27 kJ/mol (30%) off for Si, Ge and their compounds, and 44 (54%) too low for metals' oxides. It orders only 24 of 35 clear pairs of films rightly, and wrongly makes nitride faster than silica in dilute HF, and Ge slower than Si in H₂O₂.", "The etchant's parts start together, and the cost of bringing them together from a dilute bath is left out."], "members": [{"member": "SiF₃–OSiH₃", "note": "Associative. Its zero leaves out the coming together of HF and H₃PO₄ from a dilute bath, whose free energy is +3 kJ/mol by ωB97M-V at 1 mol/L, from three waters round each.", "ωB97M-V": 37.3, "PBE0-D3(BJ)": 40.8, "r²SCAN-D4": 37.1, "LC-ωPBE-D3(BJ)": 39.7, "ωB97M-V in C-PCM": 50.6}, {"member": "SiF₃–OSi(OH)₃", "note": "Associative. Its zero leaves out the coming together of HF and H₃PO₄ from a dilute bath, whose free energy is +3 kJ/mol by ωB97M-V at 1 mol/L, from three waters round each.", "ωB97M-V": 34.6, "PBE0-D3(BJ)": 38.9, "r²SCAN-D4": 28.3, "LC-ωPBE-D3(BJ)": 35.5, "ωB97M-V in C-PCM": 49.7}], "agreement": {"margin": 4.0, "all methods": {"on_each_member's_sign": {"agree": 2, "disagree": 0}, "on_each_pair's_order": {"agree": 0, "disagree": 0, "too_close_to_tell": 1}}, "PBE0-D3(BJ) against ωB97M-V": {"on_each_member's_sign": {"agree": 2, "disagree": 0}, "on_each_pair's_order": {"agree": 0, "disagree": 0, "too_close_to_tell": 1}, "mean_difference": 3.9, "mean_absolute_difference_as_percent_of_the_mean_size": 10.8, "mean_absolute_difference_in_changes_between_members_as_percent_of_their_mean_size": null}, "r²SCAN-D4 against ωB97M-V": {"on_each_member's_sign": {"agree": 2, "disagree": 0}, "on_each_pair's_order": {"agree": 0, "disagree": 0, "too_close_to_tell": 1}, "mean_difference": -3.25, "mean_absolute_difference_as_percent_of_the_mean_size": 9.0, "mean_absolute_difference_in_changes_between_members_as_percent_of_their_mean_size": null}, "LC-ωPBE-D3(BJ) against ωB97M-V": {"on_each_member's_sign": {"agree": 2, "disagree": 0}, "on_each_pair's_order": {"agree": 0, "disagree": 0, "too_close_to_tell": 1}, "mean_difference": 1.65, "mean_absolute_difference_as_percent_of_the_mean_size": 4.6, "mean_absolute_difference_in_changes_between_members_as_percent_of_their_mean_size": null}, "ωB97M-V in C-PCM against ωB97M-V": {"on_each_member's_sign": {"agree": 2, "disagree": 0}, "on_each_pair's_order": {"agree": 0, "disagree": 0, "too_close_to_tell": 1}, "mean_difference": 14.2, "mean_absolute_difference_as_percent_of_the_mean_size": 39.5, "mean_absolute_difference_in_changes_between_members_as_percent_of_their_mean_size": null}}}, {"quantity": "the path's highest free energy above the separate reactants at 25 °C, in kJ/mol", "methods_and_checks": ["Each cluster is a free molecule, whose name gives the bond that breaks after a dash, or as atoms 1 and 2 of its SMILES, and one step's rate isn't a film's etch rate. The functionals' values are def2-TZVPD single points by PySCF 2.15.1, in SMD water unless another continuum is named, on B3LYP-D4's structures, which a learned potential proposed, and with B3LYP-D4's vibrations. Any CCSD(T) is Psi4 1.11's DLPNO, with MP2's correction to the basis limit and ωB97M-V's solvation. The separate reactants are the cluster alone, and the etchant with its waters, each at 1 mol/L but for water, which is pure. Every method's barrier is along the path whose top is the lowest found by ωB97M-V, though it may start from a minimum beside that path, and every method's highest free energy is on that same path, which needn't be the lowest by the other methods. These calculations missed their check against measurements. ωB97M-V's barriers are 13 kJ/mol (17%) off on average for molecules in water, and order 49 of 53 clearly different pairs rightly, but its differences are about as far off as the measured ones are large. Against films' etch rates it's 27 kJ/mol (30%) off for Si, Ge and their compounds, and 44 (54%) too low for metals' oxides. It orders only 24 of 35 clear pairs of films rightly, and wrongly makes nitride faster than silica in dilute HF, and Ge slower than Si in H₂O₂.", "The etchant's parts start together, and the cost of bringing them together from a dilute bath is left out."], "members": [{"member": "SiF₃–OSiH₃", "ωB97M-V": 37.3, "PBE0-D3(BJ)": 40.2, "r²SCAN-D4": 31.3, "LC-ωPBE-D3(BJ)": 38.0, "ωB97M-V in C-PCM": 50.6}, {"member": "SiF₃–OSi(OH)₃", "ωB97M-V": 34.6, "PBE0-D3(BJ)": 38.9, "r²SCAN-D4": 25.6, "LC-ωPBE-D3(BJ)": 35.5, "ωB97M-V in C-PCM": 49.7}], "agreement": {"margin": 4.0, "all methods": {"on_each_member's_sign": {"agree": 2, "disagree": 0}, "on_each_pair's_order": {"agree": 0, "disagree": 0, "too_close_to_tell": 1}}, "PBE0-D3(BJ) against ωB97M-V": {"on_each_member's_sign": {"agree": 2, "disagree": 0}, "on_each_pair's_order": {"agree": 0, "disagree": 0, "too_close_to_tell": 1}, "mean_difference": 3.6, "mean_absolute_difference_as_percent_of_the_mean_size": 10.0, "mean_absolute_difference_in_changes_between_members_as_percent_of_their_mean_size": null}, "r²SCAN-D4 against ωB97M-V": {"on_each_member's_sign": {"agree": 2, "disagree": 0}, "on_each_pair's_order": {"agree": 0, "disagree": 0, "too_close_to_tell": 1}, "mean_difference": -7.5, "mean_absolute_difference_as_percent_of_the_mean_size": 20.9, "mean_absolute_difference_in_changes_between_members_as_percent_of_their_mean_size": null}, "LC-ωPBE-D3(BJ) against ωB97M-V": {"on_each_member's_sign": {"agree": 2, "disagree": 0}, "on_each_pair's_order": {"agree": 0, "disagree": 0, "too_close_to_tell": 1}, "mean_difference": 0.8, "mean_absolute_difference_as_percent_of_the_mean_size": 2.2, "mean_absolute_difference_in_changes_between_members_as_percent_of_their_mean_size": null}, "ωB97M-V in C-PCM against ωB97M-V": {"on_each_member's_sign": {"agree": 2, "disagree": 0}, "on_each_pair's_order": {"agree": 0, "disagree": 0, "too_close_to_tell": 1}, "mean_difference": 14.2, "mean_absolute_difference_as_percent_of_the_mean_size": 39.5, "mean_absolute_difference_in_changes_between_members_as_percent_of_their_mean_size": null}}}]}